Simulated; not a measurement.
{"series": "Core-level shifts of the host's atoms around a guest on a site of In in crystalline InGaZnO₄, with Ga and Zn ordered in rows", "what_changes": "the guest and the charge, and with them at times the shape or the kind of site", "about": "These values are gathered from the members' own records, and the series may have further members that aren't given here. A pair of members is compared in the methods that have both. The methods disagree on it if two put it in opposite orders, each by more than any stated margin, and it's otherwise too close to tell if one is within that margin. Signs are counted likewise. A percentage is null where the mean size is within the margin. Agreement between methods doesn't show that they're right.", "quantities": [{"quantity": "the O 1s shift of any O that is bonded to H, or else of the defect's own O, or else of the one whose bonds it changes most, or if our count of bonds finds none, of the one within 5.5 Å that has the largest initial-state shift, against its own site in the perfect crystal (or, if it's on none, the mean of the sites), in eV", "methods_and_checks": ["Each is a ΔSCF shift in VASP, with a whole core hole, on r²SCAN's structure in a cell of 168 sites, and is positive for a higher binding energy. A small v is a vacancy. This method missed its lab check: r²SCAN's shifts of hosts' atoms were a mean 56% off those measured for the same bonds at surfaces, at interfaces and in films, mostly too large at charged defects and too small at neutral ones, and its shifts of guests were 89% off. That of Si–H in silicon had the wrong sign, and no metal's line was checked."], "members": [{"member": "Hf_In(+1)", "note": "The O is on or near a site of its own, 2.3 Å from the nearest part of the defect, and has 1 Ga at 1.88 Å, 2 Zn at 2.00 Å and 1 Hf at 2.33 Å. The site of In that holds Hf is of kind 1 of 2, which has 6 O at 2.17 to 2.23 Å in the perfect crystal.", "r²SCAN": 0.37, "HSE06": 0.39, "PBEsol": 0.36}, {"member": "Sn_In(+1)", "note": "The O is on or near a site of its own, 2.1 Å from the nearest part of the defect, and has 1 Zn at 2.02 Å, 1 Sn at 2.08 Å and 2 In at 2.20 to 2.21 Å. The site of In that holds Sn is of kind 1 of 2, which has 6 O at 2.17 to 2.23 Å in the perfect crystal.", "r²SCAN": 0.69, "HSE06": 0.71, "PBEsol": 0.65}, {"member": "W_In(+3)", "note": "The O is on or near a site of its own, 1.9 Å from the nearest part of the defect, and has 1 W at 1.87 Å, 1 Zn at 2.15 Å and 2 In at 2.30 to 2.48 Å. The site of In that holds W is of kind 2 of 2, which has 6 O at 2.15 to 2.21 Å in the perfect crystal.", "r²SCAN": 1.59, "HSE06": 1.68, "PBEsol": 1.46}], "agreement": {"margin": 0.1, "all methods": {"on_each_member's_sign": {"agree": 3, "disagree": 0}, "on_each_pair's_order": {"agree": 3, "disagree": 0}}, "HSE06 against r²SCAN": {"on_each_member's_sign": {"agree": 3, "disagree": 0}, "on_each_pair's_order": {"agree": 3, "disagree": 0}, "mean_difference": 0.0433, "mean_absolute_difference_as_percent_of_the_mean_size": 4.9, "mean_absolute_difference_in_changes_between_members_as_percent_of_their_mean_size": 5.7}, "PBEsol against r²SCAN": {"on_each_member's_sign": {"agree": 3, "disagree": 0}, "on_each_pair's_order": {"agree": 3, "disagree": 0}, "mean_difference": -0.06, "mean_absolute_difference_as_percent_of_the_mean_size": 6.8, "mean_absolute_difference_in_changes_between_members_as_percent_of_their_mean_size": 9.8}}}, {"quantity": "the In 3d shift of the defect's own In, or else of the one whose bonds it changes most, or if our count of bonds finds none, of the one within 5.5 Å that has the largest initial-state shift, against its own site in the perfect crystal (or, if it's on none, the mean of the sites), in eV", "methods_and_checks": ["Each is a ΔSCF shift in VASP, with a whole core hole, on r²SCAN's structure in a cell of 168 sites, and is positive for a higher binding energy. A small v is a vacancy. This method missed its lab check: r²SCAN's shifts of hosts' atoms were a mean 56% off those measured for the same bonds at surfaces, at interfaces and in films, mostly too large at charged defects and too small at neutral ones, and its shifts of guests were 89% off. That of Si–H in silicon had the wrong sign, and no metal's line was checked."], "members": [{"member": "Sn_In(+1)", "note": "The In is on or near a site of its own, 3.3 Å from the nearest part of the defect, and has 6 O at 2.15 to 2.21 Å. It was chosen for its initial-state shift. The site of In that holds Sn is of kind 1 of 2, which has 6 O at 2.17 to 2.23 Å in the perfect crystal.", "r²SCAN": 0.43, "HSE06": 0.44, "PBEsol": 0.41}, {"member": "W_In(+3)", "note": "The In is on or near a site of its own, 3.4 Å from the nearest part of the defect, and has 7 O at 2.09 to 2.55 Å. The site of In that holds W is of kind 2 of 2, which has 6 O at 2.15 to 2.21 Å in the perfect crystal.", "r²SCAN": 1.23, "HSE06": 1.25, "PBEsol": 1.15}], "agreement": {"margin": 0.1, "all methods": {"on_each_member's_sign": {"agree": 2, "disagree": 0}, "on_each_pair's_order": {"agree": 1, "disagree": 0}}, "HSE06 against r²SCAN": {"on_each_member's_sign": {"agree": 2, "disagree": 0}, "on_each_pair's_order": {"agree": 1, "disagree": 0}, "mean_difference": 0.015, "mean_absolute_difference_as_percent_of_the_mean_size": 1.8, "mean_absolute_difference_in_changes_between_members_as_percent_of_their_mean_size": 1.3}, "PBEsol against r²SCAN": {"on_each_member's_sign": {"agree": 2, "disagree": 0}, "on_each_pair's_order": {"agree": 1, "disagree": 0}, "mean_difference": -0.05, "mean_absolute_difference_as_percent_of_the_mean_size": 6.0, "mean_absolute_difference_in_changes_between_members_as_percent_of_their_mean_size": 7.5}}}]}